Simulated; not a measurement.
{"formula": "Bi2ZnO4", "space_group": "P4_2/mbc", "property": "effective masses", "method": {"name": "r²SCAN without spin–orbit coupling or phonons, as the bare bands' conductivity masses, averaged over each edge's carriers at 300 K", "program": "The DFT code and BoltzTraP2 26.3.1", "known_error": "We have no test on bands as narrow as its holes', whose masses depend strongly on the functional, and whose real carriers often hop as small polarons, while in our tests the electrons' masses of 12 semiconductors were 8% off HSE06's."}, "notes": ["A carrier's mass is the harmonic mean over directions.", "The distance to the next band is the least at one k-point, among the states within 0.1 eV of the edge.", "Spin–orbit coupling on its heavy atoms can change the masses markedly.", "Values are capped at 50 mₑ. A heavier mass is only rough, and the interpolation's noise can make it far too light.", "Coordinates of k are in the reciprocal axes of the conventional cell."], "caution": "Some of these results are doubtful; see the notes after them.", "structure": {"cell": {"a": 8.539, "c": 6.209}, "sites": [["Bi", "8h", 0.1602, 0.1709, 0], ["Zn", "4d", 0, 0.5, 0.25], ["O", "8g", 0.1748, 0.6748, 0.25], ["O", "8h", 0.1443, 0.4125, 0]], "relaxed_in": "r²SCAN", "starting_structure": "a guess, made by putting other elements into another crystal's structure, and relaxing or resizing it with learned potentials"}, "values": {"electron_mass_mₑ": 1.8, "electron_masses_by_direction_mₑ": {"in the ab plane": 2.0, "along c": 1.5}, "electron_density_of_states_mass_mₑ": 4.9, "effective_density_of_conduction_states_at_300_K_per_cm3": 2.7e+20, "conduction_bottom_at": "near k = (0.5, 0.5, 0.14)", "distance_to_the_next_conduction_band_eV": 0.0, "hole_mass_mₑ": 5.0, "hole_masses_by_direction_mₑ": {"in the ab plane": "over 50", "along c": 1.7}, "hole_density_of_states_mass_mₑ": 15, "effective_density_of_valence_states_at_300_K_per_cm3": 1.5e+21, "valence_top_at": "X", "distance_to_the_next_valence_band_eV": 0.0}, "ground_state": {"method": "r²SCAN", "program": "dft", "energy_above_hull_meV_per_atom": 49, "magnetic_order": "none"}, "notes_on_the_results": {"notes": ["Two bands meet at the conduction bottom, to within 5 meV.", "Holes, whose edge lies at X: 89 mₑ in the ab plane and 1.72 along c, with a harmonic mean of 4.96. Their density-of-states mass, with all bands and valleys, is 15.1 mₑ. Two bands meet at the edge, to within 5 meV.", "HSE06 puts the conduction bottom at Γ, so the electrons' masses may differ from these.", "HSE06 puts the valence top at Γ, so the holes' masses may differ from these.", "The remaining notes are on the crystal's structure and ground state.", "Without spin–orbit coupling, a wide gap in r²SCAN of an oxide of Bi is typically within about 10% of the measured edge of absorption."]}, "run_times": {"this_property": ["r²SCAN single point with band energies, 6 runs (28 atoms, 24 k-points): from 10 s (bands at 24 k-points) to 63 s (bands at 320 k-points) on 16 vCPUs (AMD EPYC), summing to 4.2 min.", "r²SCAN single point with band energies (28 atoms, 24 k-points, bands at 2 k-points): 16 s on 4 vCPUs (AMD EPYC).", "BoltzTraP2, band interpolation and Boltzmann transport (28 atoms, 11 bands, 566 irreducible k-points): 24 s on 4 vCPUs (AMD EPYC).", "Together these used 69 vCPU-minutes."]}}